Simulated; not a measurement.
{"material": "R-3m Sr₂NI(0001) on I4/mmm Ca₄As₂O(101)", "family": "junctions of semiconductors and insulators", "design": {"substrate": "Ca4As2O", "film": "Sr2NI", "fit": 1}, "method": "One abrupt interface between two stoichiometric slabs in vacuum, at 0 K, with the film strained to the substrate. Indices are on the axes of each space group's standard setting. Each crystal was relaxed beforehand in r²SCAN+rVV10 in VASP. The learned potential PET-MAD ranked its faces and endings, and with D3 chose the arrangement, and but for magnetic metals and some other magnets set the film's thinning and inner displacements and each slab's far face, which DFT holds as they are. r²SCAN+rVV10 in our DFT code (PAW, 480 eV, dipole correction) relaxed up to 6 Å on each side of the interface, and the same atoms of each slab alone, for up to three pairs of endings. The values are those of the pair with the highest work of separation less the cost of its two cuts, which is the potential's less what the bare slabs gain in DFT. Band edges are those of the unstrained bulk crystals in HSE06, plus any spin–orbit shift from r²SCAN in VASP, lined up by the atoms' potentials in each slab's middle, and followed to the interface along any field there.", "check_against_measurements": {"summary": "The valence offsets were compared with published measurements on 103 pairs, whatever face was measured, and the conduction offsets on 40, many of them derived from measured gaps. They were 0.91 and 0.93 eV off (root mean square). Half of the valence offsets were within 0.38 eV, but 19 missed by over 1 eV, and the worst by 3.9 eV. Sorted afterwards, those with a face that is said to be made neutral by a partly filled plane, or with a warning of a field, did no better than predicting no change, and those with a gap of over 6 eV were about 1.2 eV off. The work and the dipole are unchecked. About a fifth of the library was added after this comparison: most of its magnets, ordered alloys and semimetals, every crystal of over 24 atoms, and those with Pr, Nd or a noble gas.", "properties": {"valence offset": {"bar": "missed, with a mean error in a change of 0.92 eV, against a bar of 0.35 and 1.76 for predicting no change", "least_change_taken_as_resolved": "0.95 eV"}, "conduction offset": {"bar": "missed, with a mean error in a change of 0.70 eV, against a bar of 0.35 and 1.42 for predicting no change", "least_change_taken_as_resolved": "0.95 eV"}}}, "known_limit": "Our DFT code often warns that a k-mesh, which is shifted off Γ, lacks the crystal's symmetry. For 107 bulk crystals with that warning, the HSE06 gaps were within 0.1 eV of VASP's. Its effect on the slabs is untested.", "warnings": ["Nothing tests how far the two crystals would react in time, or whether this interface could be grown. Other faces, endings or oxygen contents can give very different values."], "caution": "Some of these results are doubtful; see the notes after them.", "substrate": {"formula": "Ca4As2O", "space_group": "I4/mmm", "lattice_lengths_A": [4.53, 4.53, 15.358], "face": "(101)", "cells_in_the_ending": 1, "outer_planes_before_relaxing": "Ca, As at 0.8 Å, Ca at 1.4 Å, As at 2.0 Å", "on_the_relaxed_bare_face": "each element's outermost atom lies at a depth of 0.0 Å for Ca, 0.6 Å for As and 3.0 Å for O", "hse06_gap_eV": 1.86, "r2scan_rvv10_gap_without_spin_orbit_coupling_eV": 1.55, "spin_orbit_coupling_included": true, "bare_ionisation_energy_eV": 3.28, "bare_electron_affinity_eV": 1.42}, "film": {"formula": "Sr2NI", "space_group": "R-3m", "lattice_lengths_A": [4.003, 4.003, 23.135], "face": "(0001)", "cells_in_the_ending": 2, "outer_planes_before_relaxing": "I, Sr₂ at 2.5 Å", "on_the_relaxed_bare_face": "each element's outermost atom lies at a depth of 0.0 Å for I, 2.4 Å for Sr and 3.6 Å for N", "note": "The lattice lengths are the unstrained crystal's, and the bare levels the strained film's.", "hse06_gap_eV": 2.8, "r2scan_rvv10_gap_without_spin_orbit_coupling_eV": 2.2, "spin_orbit_coupling_included": true, "bare_ionisation_energy_eV": 5.87, "bare_electron_affinity_eV": 3.07}, "fit": "8 cells of Sr₂NI(0001) on 3 of Ca₄As₂O(101), with [5-1-40] along [1-3-1], in 108.8 Å² and 222 atoms; the film is strained by +0.0% and −2.0% in the plane and +0.6% along its normal", "values": {"valence_offset_eV": -2.17, "conduction_offset_eV": -1.23, "work_of_separation_J_per_m2": 0.38, "shortest_distance_across_A": 3.26, "interface_dipole_eV": 0.41, "alignment": "staggered (type II), with the lower conduction edge in Sr₂NI and the higher valence edge in Ca₄As₂O"}, "standard_errors": {}, "definitions": {"valence_offset_eV": "The film's valence edge less the substrate's.", "conduction_offset_eV": "The film's conduction edge less the substrate's.", "work_of_separation_J_per_m2": "The energy to part the interface into two relaxed slabs, with the film still strained.", "shortest_distance_across_A": "The shortest distance between an atom of the substrate and one of the film.", "interface_dipole_eV": "How far joining raises the film's levels against the substrate's, from where a common vacuum level puts them."}, "search": ["the learned potential PET-MAD, with D3's dispersion, relaxed 32 placings of 2 pairs of endings, and has a work of separation of 0.45 J/m² for this one", "Ca₄As₂O ends, before relaxing and in one cell of its face, in Ca, As at 0.8 Å, Ca at 1.4 Å, As at 2.0 Å", "Sr₂NI(0001) is made neutral by a partly filled outer plane, and ends, before relaxing and in 2 cells of its face, in I, Sr₂ at 2.5 Å"], "other_endings": ["in the same DFT with Ca₄As₂O ending in CaO, Ca at 0.7 Å, As at 1.6 Å, Ca at 2.2 Å, which ranks 0.11 J/m² behind: valence offset −2.18 eV, conduction offset −1.24 eV, dipole +0.95 eV and work of separation 0.27 J/m², with a bare ionisation energy of 2.73 eV for Ca₄As₂O and I–Ca nearest across (its joined cell's furthest atom, of I, moved 2.32 Å; less sure, for next to no gap in the joined cell, a rearranged joined cell and a rearranged bare slab)"], "bonding": "shortest distance across 3.26 Å (I–Ca, the film's atom first); contacts within 1.17 times their covalent radii and 0.7 Å of both atoms' shortest: I–Ca 7.4 per nm² at 3.26–3.48 Å", "structure": {"cell_A": [[-6.796, -8.006, 0.0], [6.796, -8.006, 0.0], [0.0, 0.0, 64.0]], "symbols": "Ca O Ca As Ca As Ca Ca O Ca As Ca As Ca Ca O Ca As Ca As Ca Ca O Ca As Ca As Ca Ca O Ca As Ca As Ca Ca O Ca As Ca As Ca Ca O Ca As Ca As Ca Ca O Ca As Ca As Ca Ca O Ca As Ca As Ca Ca O Ca As Ca As Ca Ca O Ca As Ca As Ca Ca O Ca As Ca As Ca Ca O Ca As Ca As Ca Ca O Ca As Ca As Ca Ca O Ca As Ca As Ca Ca O Ca As Ca As Ca Ca O Ca As Ca As Ca Ca O Ca As Ca As Ca I Sr Sr N N Sr Sr I I Sr Sr N N Sr Sr I I Sr Sr N N Sr Sr I I Sr Sr N N Sr Sr I I Sr Sr N N Sr Sr I I Sr Sr N N Sr Sr I I Sr Sr N N Sr Sr I I Sr Sr N N Sr Sr I I Sr Sr N N Sr Sr I I Sr Sr N N Sr Sr I I Sr Sr N N Sr Sr I I Sr Sr N N Sr Sr I", "substrate_atoms": 126, "positions_from_the_learned_potential_A": [[-0.01, -0.42, 6.91], [4.52, -7.86, 7.03], [-0.01, -5.88, 8.11], [-0.0, -2.97, 8.59], [4.53, -9.11, 9.0], [-2.27, -6.94, 9.72], [-2.26, -4.06, 10.57], [-0.0, -1.56, 11.27], [4.53, -9.55, 11.26], [0.0, -7.08, 12.0], [0.0, -4.25, 12.83], [4.53, -10.24, 13.42], [-0.0, -0.22, 14.02], [-2.27, -5.4, 14.85], [0.0, -2.88, 15.6], [-2.27, -2.88, 15.6], [4.53, -8.36, 16.34], [0.0, -5.54, 17.17], [-2.27, -3.52, 17.77], [-0.0, -1.5, 18.36], [-2.27, -6.69, 19.2], [0.0, -4.16, 19.94], [-2.27, -4.16, 19.94], [4.53, -9.64, 20.69], [0.0, -6.82, 21.52], [-2.27, -4.8, 22.11], [-0.0, -2.79, 22.71], [-2.27, -7.97, 23.54], [0.0, -5.44, 24.29], [-2.27, -5.44, 24.29], [-2.27, -2.92, 25.03], [4.53, -8.1, 25.86], [-2.27, -6.08, 26.46], [0.0, -4.0, 26.95], [0.01, -1.15, 27.97], [0.0, -6.72, 28.61], [-2.27, -6.78, 28.63], [-2.26, -4.12, 29.22], [4.54, -9.27, 30.27], [-2.26, -7.01, 30.97], [0.0, -5.16, 30.98], [0.01, -2.56, 31.74], [-2.27, -8.43, 6.91], [-4.54, -7.86, 7.03], [4.52, -5.88, 8.11], [-2.27, -10.97, 8.59], [-4.53, -9.11, 9.0], [2.26, -6.94, 9.72], [2.27, -4.06, 10.57], [-2.27, -9.57, 11.27], [-4.53, -9.55, 11.26], [4.53, -7.08, 12.0], [-2.27, -12.26, 12.83], [-4.53, -10.24, 13.42], [-2.27, -8.23, 14.02], [2.27, -5.4, 14.85], [-2.27, -10.89, 15.6], [2.27, -2.88, 15.6], [-4.53, -8.36, 16.34], [4.53, -5.54, 17.17], [2.27, -3.52, 17.77], [-2.27, -9.51, 18.36], [2.27, -6.69, 19.2], [-2.27, -12.17, 19.94], [2.27, -4.16, 19.94], [-4.53, -9.64, 20.69], [4.53, -6.82, 21.52], [2.27, -4.8, 22.11], [-2.27, -10.79, 22.71], [2.27, -7.97, 23.54], [4.53, -5.44, 24.29], [2.27, -5.44, 24.29], [2.27, -2.92, 25.03], [-4.53, -8.1, 25.86], [2.27, -6.08, 26.46], [-2.26, -12.01, 26.96], [-2.27, -9.15, 27.99], [4.54, -6.7, 28.62], [2.28, -6.78, 28.63], [2.27, -4.12, 29.22], [-4.53, -9.27, 30.26], [2.27, -7.01, 30.97], [-2.24, -13.14, 31.04], [-2.3, -10.5, 31.81], [2.26, -8.43, 6.91], [-0.01, -7.86, 7.03], [-4.54, -5.88, 8.11], [2.26, -10.97, 8.59], [-0.0, -9.11, 9.0], [-0.0, -14.94, 9.72], [0.0, -12.07, 10.57], [2.26, -9.57, 11.27], [-0.0, -9.55, 11.26], [-4.53, -7.08, 12.0], [2.27, -12.26, 12.83], [0.0, -10.24, 13.42], [2.27, -8.23, 14.02], [0.0, -13.41, 14.85], [2.27, -10.89, 15.6], [0.0, -10.89, 15.6], [0.0, -8.36, 16.34], [-4.53, -5.54, 17.17], [0.0, -11.53, 17.77], [2.27, -9.51, 18.36], [0.0, -14.69, 19.2], [2.27, -12.17, 19.94], [0.0, -12.17, 19.94], [0.0, -9.64, 20.69], [-4.53, -6.82, 21.52], [0.0, -12.81, 22.11], [2.27, -10.79, 22.71], [0.0, -15.97, 23.54], [-4.53, -5.44, 24.29], [0.0, -13.45, 24.29], [0.0, -10.92, 25.03], [0.0, -8.1, 25.86], [0.0, -14.09, 26.46], [2.26, -12.01, 26.96], [2.28, -9.15, 27.99], [-4.53, -6.69, 28.63], [0.0, -14.8, 28.64], [0.0, -12.1, 29.25], [0.0, -9.27, 30.3], [0.0, -15.02, 30.96], [2.25, -13.14, 31.04], [2.31, -10.5, 31.82], [-2.23, -3.64, 57.09], [2.34, -11.66, 54.65], [-1.16, -1.65, 54.71], [3.41, -9.65, 53.33], [0.06, -11.65, 53.36], [1.16, -9.66, 52.04], [-2.21, -3.65, 52.02], [-1.11, -9.65, 49.49], [2.28, -11.65, 49.49], [3.41, -9.65, 46.94], [0.02, -11.65, 46.94], [-2.25, -3.65, 45.61], [1.15, -9.65, 45.61], [2.29, -11.66, 44.29], [-1.11, -9.65, 44.29], [0.02, -11.65, 41.74], [3.42, -9.65, 41.74], [-2.28, -3.66, 39.23], [1.13, -9.65, 39.24], [-1.16, -5.66, 37.87], [2.23, -11.66, 37.84], [-3.34, -5.65, 36.51], [0.0, -11.63, 36.55], [-2.2, -3.46, 34.15], [4.56, -7.65, 57.09], [2.34, -7.65, 54.65], [-1.16, -13.65, 54.71], [3.41, -5.65, 53.33], [0.06, -7.65, 53.36], [1.16, -5.65, 52.04], [4.59, -7.65, 52.02], [-1.11, -5.65, 49.49], [2.28, -7.65, 49.49], [3.41, -5.65, 46.94], [0.02, -7.65, 46.94], [4.55, -7.65, 45.61], [1.15, -5.65, 45.61], [2.29, -7.65, 44.29], [-1.11, -5.65, 44.29], [0.02, -7.65, 41.74], [3.42, -5.65, 41.74], [4.52, -7.64, 39.24], [1.14, -5.66, 39.27], [-1.11, -1.61, 37.89], [2.27, -7.63, 37.97], [3.41, -9.65, 36.62], [0.0, -7.66, 36.58], [2.27, -7.89, 34.09], [-2.23, -11.65, 57.09], [2.34, -3.65, 54.65], [-1.16, -9.65, 54.71], [-3.38, -9.65, 53.33], [0.06, -3.65, 53.36], [1.16, -1.65, 52.04], [-2.21, -11.66, 52.02], [-1.11, -1.65, 49.49], [2.28, -3.65, 49.49], [-3.38, -9.65, 46.94], [0.02, -3.65, 46.94], [-2.25, -11.65, 45.61], [1.15, -1.65, 45.61], [2.29, -3.65, 44.29], [-1.11, -1.65, 44.29], [0.02, -3.65, 41.74], [-3.38, -9.65, 41.74], [-2.27, -11.67, 39.23], [1.13, -1.66, 39.27], [-1.11, -13.66, 37.74], [2.27, -3.67, 38.01], [3.35, -5.65, 36.57], [0.01, -3.65, 36.63], [2.24, -3.47, 34.14], [-2.23, -7.65, 57.09], [-4.45, -7.65, 54.65], [-1.16, -5.65, 54.71], [-3.38, -5.65, 53.33], [0.06, -15.66, 53.36], [1.16, -13.66, 52.04], [-2.21, -7.65, 52.02], [-1.11, -13.66, 49.49], [-4.51, -7.65, 49.49], [-3.38, -5.65, 46.94], [0.02, -15.66, 46.94], [-2.25, -7.65, 45.61], [1.15, -13.66, 45.61], [-4.51, -7.65, 44.29], [-1.11, -13.66, 44.29], [0.02, -15.66, 41.74], [-3.38, -5.65, 41.74], [-2.27, -7.64, 39.22], [1.14, -13.65, 39.19], [-1.11, -9.68, 37.85], [-4.57, -7.64, 37.85], [-3.41, -9.66, 36.63], [0.01, -15.68, 36.59], [-2.27, -7.88, 34.1]], "relaxed_positions_A": [[-0.01, -0.42, 6.91], [4.52, -7.86, 7.03], [-0.01, -5.88, 8.11], [-0.0, -2.97, 8.59], [4.53, -9.11, 9.0], [-2.27, -6.94, 9.72], [-2.26, -4.06, 10.57], [-0.0, -1.56, 11.27], [4.53, -9.55, 11.26], [0.0, -7.08, 12.0], [0.0, -4.25, 12.83], [4.53, -10.24, 13.42], [0.0, -0.22, 14.02], [-2.27, -5.4, 14.85], [0.0, -2.88, 15.6], [-2.27, -2.88, 15.6], [4.53, -8.36, 16.34], [0.0, -5.54, 17.17], [-2.27, -3.52, 17.77], [0.0, -1.5, 18.36], [-2.27, -6.69, 19.2], [0.0, -4.16, 19.94], [-2.27, -4.16, 19.94], [4.53, -9.64, 20.69], [0.0, -6.82, 21.52], [-2.27, -4.8, 22.11], [0.0, -2.79, 22.71], [-2.27, -7.97, 23.54], [0.0, -5.44, 24.29], [-2.27, -5.44, 24.29], [-2.27, -2.92, 25.03], [4.53, -8.1, 25.86], [-2.27, -6.08, 26.46], [0.0, -4.02, 26.98], [0.0, -1.15, 27.93], [-0.0, -6.74, 28.62], [-2.27, -6.76, 28.65], [-2.23, -4.14, 29.22], [4.55, -9.29, 30.25], [-2.25, -7.04, 30.97], [0.0, -5.18, 31.03], [0.0, -2.56, 31.71], [-2.27, -8.43, 6.91], [-4.54, -7.86, 7.03], [4.52, -5.88, 8.11], [-2.27, -10.97, 8.59], [-4.53, -9.11, 9.0], [2.26, -6.94, 9.72], [2.27, -4.06, 10.57], [-2.27, -9.57, 11.27], [-4.53, -9.55, 11.26], [4.53, -7.08, 12.0], [-2.27, -12.26, 12.83], [-4.53, -10.24, 13.42], [-2.27, -8.23, 14.02], [2.27, -5.4, 14.85], [-2.27, -10.89, 15.6], [2.27, -2.88, 15.6], [-4.53, -8.36, 16.34], [4.53, -5.54, 17.17], [2.27, -3.52, 17.77], [-2.27, -9.51, 18.36], [2.27, -6.69, 19.2], [-2.27, -12.17, 19.94], [2.27, -4.16, 19.94], [-4.53, -9.64, 20.69], [4.53, -6.82, 21.52], [2.27, -4.8, 22.11], [-2.27, -10.79, 22.71], [2.27, -7.97, 23.54], [4.53, -5.44, 24.29], [2.27, -5.44, 24.29], [2.27, -2.92, 25.03], [-4.53, -8.1, 25.86], [2.27, -6.08, 26.46], [-2.27, -12.03, 27.02], [-2.28, -9.16, 27.94], [4.53, -6.71, 28.64], [2.27, -6.77, 28.64], [2.24, -4.14, 29.22], [-4.55, -9.29, 30.25], [2.25, -7.04, 30.96], [-2.24, -13.18, 31.14], [-2.32, -10.48, 31.73], [2.26, -8.43, 6.91], [-0.01, -7.86, 7.03], [-4.54, -5.88, 8.11], [2.26, -10.97, 8.59], [-0.0, -9.11, 9.0], [-0.0, -14.94, 9.72], [0.0, -12.07, 10.57], [2.26, -9.57, 11.27], [-0.0, -9.55, 11.26], [-4.53, -7.08, 12.0], [2.27, -12.26, 12.83], [0.0, -10.24, 13.42], [2.27, -8.23, 14.02], [0.0, -13.41, 14.85], [2.27, -10.89, 15.6], [0.0, -10.89, 15.6], [0.0, -8.36, 16.34], [-4.53, -5.54, 17.17], [0.0, -11.53, 17.77], [2.27, -9.51, 18.36], [0.0, -14.69, 19.2], [2.27, -12.17, 19.94], [0.0, -12.17, 19.94], [0.0, -9.64, 20.69], [-4.53, -6.82, 21.52], [0.0, -12.81, 22.11], [2.27, -10.79, 22.71], [0.0, -15.97, 23.54], [-4.53, -5.44, 24.29], [0.0, -13.45, 24.29], [0.0, -10.92, 25.03], [0.0, -8.1, 25.86], [0.0, -14.09, 26.46], [2.27, -12.03, 27.02], [2.28, -9.16, 27.94], [-4.53, -6.71, 28.65], [-0.0, -14.77, 28.65], [-0.0, -12.12, 29.25], [0.0, -9.3, 30.28], [-0.0, -15.07, 30.96], [2.24, -13.18, 31.15], [2.32, -10.48, 31.74], [-2.23, -3.65, 57.08], [2.34, -11.66, 54.64], [-1.16, -1.65, 54.7], [3.42, -9.66, 53.32], [0.06, -11.66, 53.35], [1.16, -9.66, 52.03], [-2.21, -3.66, 52.01], [-1.11, -9.66, 49.49], [2.29, -11.66, 49.49], [3.42, -9.66, 46.93], [0.02, -11.66, 46.93], [-2.24, -3.66, 45.61], [1.15, -9.66, 45.61], [2.29, -11.66, 44.28], [-1.11, -9.66, 44.28], [0.02, -11.66, 41.73], [3.42, -9.66, 41.73], [-2.28, -3.68, 39.17], [1.13, -9.66, 39.2], [-1.16, -5.66, 37.85], [2.24, -11.67, 37.82], [-3.35, -5.66, 36.42], [0.01, -11.65, 36.5], [-2.18, -3.44, 34.13], [4.56, -7.66, 57.08], [2.34, -7.66, 54.64], [-1.16, -13.66, 54.7], [3.42, -5.66, 53.32], [0.06, -7.66, 53.35], [1.16, -5.66, 52.03], [4.59, -7.66, 52.01], [-1.11, -5.66, 49.49], [2.29, -7.66, 49.49], [3.42, -5.66, 46.93], [0.02, -7.66, 46.93], [4.55, -7.66, 45.61], [1.15, -5.66, 45.61], [2.29, -7.66, 44.28], [-1.11, -5.66, 44.28], [0.02, -7.66, 41.73], [3.42, -5.66, 41.73], [4.53, -7.64, 39.18], [1.14, -5.66, 39.22], [-1.11, -1.62, 37.87], [2.27, -7.64, 37.96], [3.42, -9.66, 36.59], [0.02, -7.66, 36.56], [2.22, -7.94, 34.09], [-2.23, -11.66, 57.08], [2.34, -3.66, 54.64], [-1.16, -9.66, 54.7], [-3.38, -9.66, 53.32], [0.06, -3.66, 53.35], [1.16, -1.66, 52.03], [-2.21, -11.66, 52.01], [-1.11, -1.66, 49.49], [2.29, -3.66, 49.49], [-3.38, -9.66, 46.93], [0.02, -3.66, 46.93], [-2.24, -11.66, 45.61], [1.15, -1.65, 45.61], [2.29, -3.66, 44.28], [-1.11, -1.66, 44.28], [0.02, -3.66, 41.73], [-3.38, -9.66, 41.73], [-2.26, -11.68, 39.18], [1.13, -1.66, 39.22], [-1.11, -13.66, 37.74], [2.27, -3.68, 37.98], [3.35, -5.66, 36.5], [0.02, -3.65, 36.58], [2.21, -3.44, 34.11], [-2.23, -7.66, 57.08], [-4.45, -7.66, 54.64], [-1.16, -5.66, 54.7], [-3.38, -5.66, 53.32], [0.06, -15.67, 53.35], [1.16, -13.67, 52.03], [-2.21, -7.66, 52.01], [-1.11, -13.66, 49.49], [-4.51, -7.66, 49.49], [-3.38, -5.66, 46.93], [0.02, -15.67, 46.93], [-2.24, -7.66, 45.61], [1.15, -13.66, 45.61], [-4.51, -7.66, 44.28], [-1.11, -13.66, 44.28], [0.02, -15.67, 41.73], [-3.38, -5.66, 41.73], [-2.28, -7.64, 39.16], [1.14, -13.66, 39.13], [-1.1, -9.7, 37.85], [-4.56, -7.65, 37.83], [-3.41, -9.67, 36.59], [0.01, -15.68, 36.52], [-2.19, -7.94, 34.11]], "largest_force_eV_per_A": 0.042}, "notes_on_the_results": {"warnings": ["Sr₂NI's bare levels, and so the dipole, are those of its partly filled plane, and may be far from a real surface's. So may the line-up, where the crystals hardly bond.", "The joined cell has rearranged, moving an atom of I in Sr₂NI by 2.4 Å, and another search could end elsewhere.", "Alone, the slab of Sr₂NI has rearranged, moving an atom of I by 2.2 Å, much as in the joined cell. Its bare levels are that slab's, and the work is measured against it."]}, "run_times": ["structure search with the learned potential PET-MAD and D3 (222 atoms): 417 s on 16 vCPUs (AMD EPYC).", "r²SCAN+rVV10 potentials and edges of a bulk crystal in our DFT code, 2 runs (4 to 7 atoms): 5 s each on 16 vCPUs (AMD EPYC).", "HSE06 band edges of a bulk crystal in our DFT code, 2 runs (4 to 7 atoms): 7 to 9 s each on 16 vCPUs (AMD EPYC).", "r²SCAN+rVV10 relaxation of a slab in our DFT code, 5 runs (96 to 222 atoms): 105 to 2,281 s each on 16 vCPUs (Intel Xeon).", "r²SCAN+rVV10 single point of a slab in our DFT code, 5 runs (96 to 222 atoms): 62 to 747 s each on 16 vCPUs (AMD EPYC, Intel Xeon)."]}